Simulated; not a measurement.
{"property": "ideal shear strength", "host": "SrF2", "host_structure": "fluorite-type", "load": "shear on (1 1 1) along [1 1 -2]", "series": ["Ideal strengths of fluorite-type SrF2", "The ideal strength of fluorite-type crystals in shear on (1 1 1) along [1 1 -2]"], "definition": "The crystal's (1 1 1) planes, whose normal is z, are sheared evenly towards [1 1 -2], which is x, with its atoms and the other five stresses relaxed. The ideal strength is the first peak of the true stress against the engineering strain, along a path that keeps the cell's periodicity and the symmetry that the load leaves. It is an upper bound for a crystal with no defects, and real ones usually fail far below it.", "method": "r²SCAN, PBEsol and RPBE each relaxed the crystal and followed its own path, in VASP 6.6.1 (a patched build), in a cell of 3 atoms with 512 k-points and Gaussian smearing of 0.07 eV. All values are from plane waves to 600 eV and the PAW datasets Sr_sv_GW and F_GW_new. Stresses were corrected for the basis's Pulay stress. An optimiser of ours relaxed whatever the load's symmetry leaves free, until what was left should change the stress by about 1% or 0.02 GPa, though a point, even the peak, can be some 6% high where the crystal is about to give way. The highest point was then nudged, within that symmetry, and relaxed again more tightly. A fall of under 2% or 0.03 GPa isn't counted as a peak. The peak is the highest calculated point, so its strain can be off by half a step, and its stress can be about 2% low. HSE06 is a single point at r²SCAN's peak, on 125 k-points. Its stress is the slope of its energy along that path, with r²SCAN's change to the finer mesh added, so it only estimates its own peak. The runs had no spin. r²SCAN's path was tested near its highest stress, and further back if it was unstable there. The test took the phonons by finite displacements (Phonopy), at the 8 wavevectors of a supercell of 24 atoms with 21 k-points, and long waves in every direction from the elastic constants under that stress. It misses instabilities at other wavevectors, and any that has healed by that strain. Wavevectors are in the conventional cell's reciprocal vectors. Gaps are those on the k-mesh. There is no spin–orbit coupling, zero-point motion or temperature.", "known_errors": "On the cases calculated so far, the main method missed its check against published measurements, most of them taken from abstracts or at second hand: a crystal's lowest limit in shear differed from the stress at an indenter's first pop-in by 38% (1.9 GPa) at the median of 22 crystals, and was the higher in 12, and the order was right in 83% of the pairs whose measurements differ by over 30%. In a sample of cases, a finer k-mesh with less smearing moved most peaks by under 1%, but several metals' by up to 7%. Where a curve pauses, the mesh can also decide whether that pause counts as the first peak, and so change the value severalfold. Single points in a second code, our DFT code, on the same structures gave most peak stresses within 2%, and all over 1 GPa within 6%. Where PBEsol's peak was estimated in the same way as HSE06's, as a test, it missed that functional's own by 1% at the median, but by over 10% in a few cases.", "peak_stress_GPa": {"r2SCAN": 10.7, "PBEsol": 9.46, "RPBE": 5.62, "HSE06": 9.82}, "agreement": "The methods span 5.08 GPa, or 57% of their mean size.", "strain_at_the_peak_percent": {"r2SCAN": 31.5, "PBEsol": 28.0, "RPBE": 23.2}, "how_the_path_ends": {"r2SCAN, PBEsol and RPBE": "The stress passes through a smooth peak."}, "earlier_instability": "In r²SCAN the path becomes unstable at about 23.2% strain and 8.65 GPa, which is 81% of its highest stress, by a soft phonon at q = (1, 0, 0). Beyond that the crystal would leave this path. It may fail there, or turn into a less symmetric form that carries more, which wasn't followed.", "peak_stress_over_modulus_under_this_load_r2SCAN": 0.288, "unstrained_crystal": {"space_group": "Fm-3m (225)", "conventional_cell_to_which_the_indices_refer": {"r2SCAN": {"a_ang": 5.789}, "PBEsol": {"a_ang": 5.761}, "RPBE": {"a_ang": 5.965}}, "modulus_under_this_load_from_the_elastic_constants_r2SCAN_GPa": 37, "the_same_from_a_parabola_through_the_path's_first_three_points_r2SCAN_GPa": 37, "structure_r2SCAN": {"cell_ang": [[-1.182, 2.047, 3.342], [-1.182, -2.047, 3.342], [2.363, 0.0, 3.342]], "atoms_ang": ["Sr 0.000 0.000 0.000", "F 0.000 0.000 2.507", "F 0.000 0.000 7.520"]}}, "path_r2SCAN": {"columns": ["strain_percent", "stress_GPa", "energy_meV_per_atom", "volume_change_percent", "strain_along_z_percent", "the_Sr–F_bond_that_stretches_most_ang", "gap_eV"], "rows": ["0.0 | 0.0 | 0.0 | 0.0 | 0.0 | 2.507 | 7.6", "1.4 | 0.52 | 0.4 | 0.0 | 0.0 | 2.514 | 7.57", "3.5 | 1.31 | 2.3 | 0.0 | 0.0 | 2.527 | 7.51", "7.0 | 2.63 | 9.2 | 0.0 | 0.1 | 2.548 | 7.4", "10.5 | 3.96 | 20.8 | 0.1 | 0.2 | 2.572 | 7.26", "14.0 | 5.29 | 37.1 | 0.2 | 0.4 | 2.598 | 7.1", "17.5 | 6.6 | 58.0 | 0.5 | 0.5 | 2.627 | 6.92", "21.0 | 7.9 | 83.4 | 0.8 | 0.9 | 2.659 | 6.71", "24.5 | 9.12 | 113.1 | 1.4 | 1.4 | 2.699 | 6.5", "28.0 | 10.2 | 146.3 | 2.2 | 2.0 | 2.746 | 6.28", "31.5 | 10.7 | 179.4 | 3.5 | 2.3 | 2.835 | 6.1", "32.4 | 10.7 | 187.1 | 3.9 | 2.3 | 2.864 | 6.06", "33.2 | 10.3 | 192.6 | 4.6 | 2.0 | 2.918 | 6.05", "35.0 | 9.11 | 201.0 | 6.5 | 1.5 | 3.028 | 6.06"]}, "tests_of_stability_r2SCAN": {"columns": ["strain_percent", "lowest_phonon", "stiffness_of_the_softest_long_wave_GPa"], "rows": ["21.0 | 1.62 THz at q = (1, 0, 0) | 14.9", "24.5 | 1.28i THz at q = (1, 0, 0) | 9.3", "28.0 | 2.73i THz at q = (0, 0, 1) | 1.6", "31.5 | 3.33i THz at q = (0, 0, 1) | -14.7"]}, "path_PBEsol_strain_percent_and_stress_GPa": "0.0 0.0; 1.4 0.51; 3.5 1.27; 7.0 2.56; 10.5 3.84; 14.0 5.11; 17.5 6.36; 21.0 7.58; 24.5 8.68; 28.0 9.46; 31.5 9.12", "path_RPBE_strain_percent_and_stress_GPa": "0.0 0.0; 1.4 0.44; 3.5 1.07; 7.0 2.12; 10.5 3.11; 14.0 4.04; 17.5 4.85; 21.0 5.5; 23.2 5.62; 24.5 5.57; 25.4 5.5; 26.2 5.33; 28.0 4.75", "at_the_highest_stress_r2SCAN": {"space_group": "C2/m (12)", "stresses_xx_yy_zz_yz_xz_xy_GPa_tension_positive": [-0.01, 0.0, 0.0, 0.0, 10.7, 0.0], "bonds_in_the_cell_with_their_lengths_unstrained_and_here_ang": ["2 Sr–F: 2.51 to 2.83", "2 F–F: 2.89 to 3.24", "2 F–F: 2.89 to 3.10", "2 Sr–F: 2.51 to 2.62", "4 Sr–F: 2.51 to 2.41", "1 F–F: 2.89 to 2.64", "1 F–F: 2.89 to 2.47"], "structure": {"cell_ang": [[-0.157, 2.023, 3.418], [-0.157, -2.023, 3.418], [3.472, 0.0, 3.418]], "atoms_ang": ["Sr 0.000 0.000 0.000", "F 0.790 0.000 2.501", "F 2.368 0.000 7.754"]}}, "gaps_there_on_HSE06's_mesh_eV": {"HSE06": 7.52, "r2SCAN": 6.11}, "run_times": ["r²SCAN relaxation of the crystal, in VASP (3 atoms): 103 s on 16 vCPUs (AMD EPYC).", "r²SCAN relaxations along the path, in VASP (3 atoms): 712 s on 16 vCPUs (AMD EPYC).", "HSE06 single point at the peak, in VASP (3 atoms): 220 s on 32 vCPUs (Intel Xeon).", "r²SCAN single point at the peak, in VASP (3 atoms): 15 s on 16 vCPUs (AMD EPYC).", "r²SCAN phonons and stiffness of the unstrained crystal, in VASP (24 atoms): 442 s on 32 vCPUs (AMD EPYC).", "r²SCAN phonons and stiffness of the strained crystal, in VASP, 4 runs (24 atoms): 602 to 2,336 s each on 32 vCPUs (AMD EPYC, Intel Xeon).", "PBEsol relaxation of the crystal, in VASP (3 atoms): 14 s on 16 vCPUs (AMD EPYC).", "PBEsol relaxations along the path, in VASP (3 atoms): 298 s on 16 vCPUs (AMD EPYC).", "RPBE relaxation of the crystal, in VASP (3 atoms): 43 s on 16 vCPUs (AMD EPYC).", "RPBE relaxations along the path, in VASP (3 atoms): 284 s on 16 vCPUs (Intel Xeon)."]}